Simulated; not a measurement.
{"formula": "Gd3Pt2Si4", "space_group": "C2/m", "property": "orbital make-up of the electronic states", "method": {"name": "r²SCAN, with Löwdin's projections of the states", "program": "our DFT code", "known_error": "In our tests on 61 crystals, our DFT code and VASP agreed within 0.05 eV on a centre and 1 point on a share nine times in ten, but another choice of orbitals often changes a share by 10 to 60% of itself, and typically moves a centre by 0.1 eV, or by 0.3 for an early metal's d and 0.7 for a metal's p."}, "notes": ["Our DFT code projects the states on free atoms' orbitals, made orthogonal by Löwdin's method, and our own script averages over energy, so counts and shares are approximate.", "A shell's centre is the mean energy of the middle 80% of its filled states, over all its element's atoms, and its marks are the means around their 10% and 90% points. Its count includes its share of the bonds, so a formally empty shell has one too.", "r²SCAN puts Gd's filled 4f states about 3 eV too high, and its empty ones too low.", "Energies are from the Fermi level, and states are counted down to −12 eV, or −17 for Gd 5d and Si 3p. A shell may have gaps between its marks, so its centre is a mean and needn't be a level. Weight in a distant band can pull a mark far out, and the centre too.", "Densities of states are of both spins, and are converged to about 5%, except beside narrow peaks and in dips. Those at the Fermi level are averaged over about 0.1 eV, so beside a steep edge they take in its tail.", "The rest of the states lies in shells that aren't named, such as most elements' outer s, or in no orbital, as between the atoms. Most metals' empty p shells aren't projected on, so their neighbours' counts and shares take in part of that weight.", "The d shell of Gd is wide enough to take in part of the neighbours' states, so its weight in the filled states and at the Fermi level can be too high.", "These states are calculated without spin–orbit coupling, which would split Gd 4f and Pt 5d.", "The remaining notes are on the crystal's structure and ground state.", "r²SCAN can choose the wrong magnetic order in a metal."], "caution": "The crystal's structure or ground state is in some doubt; see the notes after the results.", "structure": {"cell": {"a": 10.933, "b": 4.112, "c": 8.206, "beta": 100.75}, "sites": [["Gd", "2a", 0, 0, 0], ["Gd", "4i", 0.3341, 0, 0.3348], ["Pt", "4i", 0.3914, 0, 0.7217], ["Si", "4i", 0.0523, 0, 0.3868], ["Si", "4i", 0.2754, 0, 0.9369]], "relaxed_in": "r²SCAN", "starting_structure": "a guess, made by putting other elements into another crystal's structure, and relaxing or resizing it with learned potentials"}, "values": {"filled_shells": {"Gd 5d": {"electrons_per_atom": 2.1, "centre_eV": -2.67, "lower_mark_eV": -7.7, "upper_mark_eV": -0.3}, "Gd 4f": {"electrons_per_atom": 7.1, "centre_eV": -5.26, "lower_mark_eV": -5.4, "upper_mark_eV": -5.1}, "Pt 5d": {"electrons_per_atom": 8.9, "centre_eV": -4.01, "lower_mark_eV": -5.7, "upper_mark_eV": -2.1}, "Si 3p": {"electrons_per_atom": 3.0, "centre_eV": -3.28, "lower_mark_eV": -6.8, "upper_mark_eV": -0.7}}, "states_at_the_fermi_level_per_eV_per_atom": 0.42, "mean_states_per_eV_per_atom_in_ranges_from_the_fermi_level": {"−1.5 to 0 eV": 0.55, "−0.3 to 0 eV": 0.46, "0 to 0.3 eV": 0.38, "0 to 1.5 eV": 0.39}, "shares_at_the_fermi_level_percent": {"Gd 5d": 45, "Si 3p": 28, "Pt 5d": 12, "Gd 4f": 3, "the rest": 12}, "states_at_the_fermi_level_per_eV_per_atom_of_its_element": {"Gd 5d": 0.57, "Gd 4f": 0.032, "Pt 5d": 0.22, "Si 3p": 0.26}}, "ground_state": {"method": "r²SCAN", "program": "our DFT code", "energy_above_hull_meV_per_atom": 7, "magnetic_order": "antiferromagnetic", "kind_of_order_is_decided_in_this_method": false}, "notes_on_the_results": {"notes": ["Within 1.5 eV of the Fermi level the density of states, per eV and atom and averaged over about 0.1 eV, is highest (0.65) at −0.95 eV. Within 1.5 eV of the Fermi level it is lowest (0.37) at +0.70 eV.", "The remaining notes are on the crystal's structure and ground state.", "The magnetic order is undecided, since the lowest states are too close to rank with confidence."]}, "run_times": {"this_property": ["Our DFT code, r²SCAN single point with density of states (18 atoms, 9×9×9 k-mesh, 17×17×17 k-mesh for the density of states, spin-polarised): 4.8 min on 16 vCPUs (AMD EPYC)."]}}